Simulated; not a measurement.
{"material": "Pnma Pt₂Ge₃(100) on P4₂/mnm NiF₂(110)", "family": "metals on semiconductors and insulators", "design": {"substrate": "NiF2", "film": "Pt2Ge3", "fit": 1}, "method": "One abrupt interface between two stoichiometric slabs in vacuum, at 0 K, with the film strained to the substrate. Indices are on the axes of each space group's standard setting. Each crystal was relaxed beforehand in r²SCAN+rVV10 in VASP. The learned potential PET-MAD ranked its faces and endings, and with D3 chose the arrangement, and but for magnetic metals and some other magnets set the film's thinning and inner displacements and each slab's far face, which DFT holds as they are. r²SCAN+rVV10 in our DFT code (PAW, 480 eV, dipole correction) relaxed up to 6 Å on each side of the interface, and the same atoms of each slab alone, for up to three pairs of endings. The values are those of the pair with the highest work of separation less the cost of its two cuts, which is the potential's less what the bare slabs gain in DFT. Band edges are those of the unstrained bulk crystals in HSE06, plus any spin–orbit shift from r²SCAN in VASP, lined up by the atoms' potentials in each slab's middle, and followed to the interface along any field there.", "check_against_measurements": {"summary": "The barriers were compared with published measurements on 249 pairs, whatever face was measured and with a pair's two barriers related by its measured gap, and were 0.45 eV off for electrons and 0.53 for holes (root mean square), with the largest misses on wide gaps. Their differences between two substrates under one metal beat predicting none, though for electrons only narrowly without the gaps of over 5 eV, but those between two metals on one substrate didn't: they were 0.44 eV off against 0.38, though 70% of those measured at 0.2 eV or more had the right sign. The works were compared with those of 62 pairs, mostly from liquid drops on ceramics or glass and then raised by 28% (the median by which the solid metals' calculated surface energies exceed their liquids' measured surface tensions), and were 0.76 J/m² too high on average, most of all on nitrides, SiC and diamond, and their differences were worse than predicting none (1.04 against 0.54 J/m²). The dipole is unchecked. Where two metals' barriers were calculated to differ by 0.65 eV or more, the measured difference was typically a third of that, so a ranking of metals is the calculation's, and may not hold in real contacts. The 25 electron barriers that were calculated at 0.6 eV or less, with 1.5 eV or more for holes, were 0.5 eV too low on average. About a fifth of the library was added after this comparison: most of its magnets, ordered alloys and semimetals, every crystal of over 24 atoms, and those with Pr, Nd or a noble gas. Eleven electron barriers with those metals, seven of them Cr's, were then 0.77 eV off, or 0.43 without Cr on BN, which was 2.2 eV too low. Three more were stopped unfinished.", "properties": {"electron barrier": {"bar": "missed, with an error in a change of substrate of 0.63 eV, against a bar of 0.40 and 1.31 for predicting no change", "least_change_taken_as_resolved": "0.65 eV"}, "hole barrier": {"bar": "missed, with an error in a change of substrate of 0.80 eV, against a bar of 0.40 and 1.71 for predicting no change", "least_change_taken_as_resolved": "0.8 eV"}}, "failed": {"a barrier's change between two metals on one substrate": "an error of 0.44 eV, against a bar of 0.40 and 0.38 for predicting no change", "work of separation": "an error in a change of 1.04 J/m², against a bar of 0.45 and 0.54 for predicting no change"}}, "known_limit": "Against measurements of liquid metals on crystals with a gap, this method's works of separation did worse than predicting no change. They are those of ideal, clean faces, and can be many times the measured ones, above all on diamond, SiC and nitrides.", "warnings": ["HSE06 can miss a magnet's gap by over 1 eV. It makes those of iron(III)'s and chromium(III)'s oxides too wide, and those of manganese(II)'s compounds too narrow.", "Nothing tests how far the two crystals would react in time, or whether this interface could be grown. Other faces, endings or oxygen contents can give very different values."], "substrate": {"formula": "NiF2", "space_group": "P4_2/mnm", "lattice_lengths_A": [4.618, 4.618, 3.058], "face": "(110)", "cells_in_the_ending": 1, "outer_planes_before_relaxing": "F, Ni₂F₂ at 1.3 Å, F at 2.6 Å", "on_the_relaxed_bare_face": "each element's outermost atom lies at a depth of 0.0 Å for F and 1.2 Å for Ni", "space_group_note": "The group is that without the spins. The cell was relaxed in a magnetic order of lower symmetry.", "hse06_gap_eV": 5.99, "r2scan_rvv10_gap_without_spin_orbit_coupling_eV": 3.04, "spin_orbit_coupling_included": false, "bare_ionisation_energy_eV": 9.38, "bare_electron_affinity_eV": 3.39}, "film": {"formula": "Pt2Ge3", "space_group": "Pnma", "lattice_lengths_A": [16.372, 3.434, 6.205], "face": "(100)", "cells_in_the_ending": 1, "outer_planes_before_relaxing": "Ge, Ge at 0.7 Å, Pt₂ at 1.8 Å, Ge at 3.0 Å", "on_the_relaxed_bare_face": "each element's outermost atom lies at a depth of 0.0 Å for Ge and 1.9 Å for Pt", "note": "The lattice lengths are the unstrained crystal's, and the bare levels the strained film's.", "bare_work_function_eV": 4.95}, "fit": "2 cells of Pt₂Ge₃(100) on 2 of NiF₂(110), with [001] along [001], in 39.9 Å² and 112 atoms; the film is strained by −1.4% and −4.9% in the plane and +3.5% along its normal", "values": {"electron_barrier_eV": 2.69, "hole_barrier_eV": 3.3, "work_of_separation_J_per_m2": 0.82, "shortest_distance_across_A": 2.1, "interface_dipole_eV": -1.13}, "standard_errors": {}, "definitions": {"electron_barrier_eV": "The substrate's conduction edge less the Fermi level.", "hole_barrier_eV": "The Fermi level less the substrate's valence edge.", "work_of_separation_J_per_m2": "The energy to part the interface into two relaxed slabs, with the film still strained.", "shortest_distance_across_A": "The shortest distance between an atom of the substrate and one of the film.", "interface_dipole_eV": "How far joining raises the film's levels against the substrate's, from where a common vacuum level puts them."}, "search": ["the learned potential PET-MAD, with D3's dispersion, relaxed 32 placings of 2 pairs of endings, and has a work of separation of 0.43 J/m² for this one", "NiF₂ ends, before relaxing and in one cell of its face, in F, Ni₂F₂ at 1.3 Å, F at 2.6 Å", "Pt₂Ge₃ ends, before relaxing and in one cell of its face, in Ge, Ge at 0.7 Å, Pt₂ at 1.8 Å, Ge at 3.0 Å", "the potential has no spin, and was given Mg in place of Ni"], "other_endings": ["in the same DFT with Pt₂Ge₃ ending in Pt, Ge at 1.0 Å, Ge at 1.6 Å, Pt at 2.6 Å, which ranks 0.08 J/m² behind: electron barrier 2.59 eV, hole barrier 3.39 eV, dipole −1.39 eV and work of separation 0.73 J/m², with a bare work function of 4.60 eV for Pt₂Ge₃ and Pt–F nearest across (its joined cell's furthest atom, of Ge, moved 0.48 Å)"], "bonding": "shortest distance across 2.10 Å (Ge–F, the film's atom first); contacts within 1.17 times their covalent radii and 0.7 Å of both atoms' shortest: Ge–Ni 2.5 per nm² at 2.69 Å", "magnetism": ["bulk NiF₂ is antiferromagnetic, with 1.7 µB on Ni, which came lowest from 7 collinear starts in VASP's r²SCAN before it was relaxed, by 14 meV for each magnetic atom; longer and non-collinear orders weren't tried, and the real crystal's may differ", "in our DFT code's spheres, which differ from VASP's, its magnetic atoms nearest the interface have 1.6 to 1.7 µB on Ni, against 1.7 µB on Ni at the bare face; inside the slab they have 1.7 µB on Ni", "NiF₂'s cells are counted as magnetic ones, and its slab's moments needn't cancel", "with spins started as in the bulk, the joined cell has −0.2 µB, and its parts 0.0"], "moments_of_the_structures_atoms_bohr_magnetons": [-0.09, 1.66, -1.68, 0.04, 0.04, -0.02, -0.02, 1.7, -1.69, 0.03, 0.03, -0.04, -0.04, 1.7, -1.7, 0.04, 0.04, -0.04, -0.04, 1.7, -1.7, 0.04, 0.04, -0.03, -0.03, 1.7, -1.7, 0.04, 0.04, -0.04, -0.04, 1.62, -1.68, 0.03, 0.03, -0.07, -0.09, 1.66, -1.68, 0.04, 0.04, -0.02, -0.02, 1.7, -1.69, 0.03, 0.03, -0.04, -0.04, 1.7, -1.7, 0.04, 0.04, -0.04, -0.04, 1.7, -1.7, 0.04, 0.04, -0.03, -0.03, 1.7, -1.7, 0.04, 0.04, -0.04, -0.04, 1.6, -1.69, 0.03, 0.03, -0.06, 0.0, 0.0, 0.0, 0.0, -0.0, 0.0, 0.0, 0.0, 0.0, -0.0, 0.0, -0.0, 0.0, -0.0, -0.0, 0.0, 0.01, 0.0, 0.0, 0.03, 0.0, 0.0, 0.0, -0.0, -0.0, 0.0, 0.0, 0.0, 0.0, 0.0, 0.0, -0.0, 0.0, 0.0, -0.0, 0.0, 0.01, 0.02, 0.02, -0.01], "structure": {"cell_A": [[6.116, 0.0, 0.0], [0.0, 6.531, 0.0], [0.0, 0.0, 50.4]], "symbols": "F Ni Ni F F F F Ni Ni F F F F Ni Ni F F F F Ni Ni F F F F Ni Ni F F F F Ni Ni F F F F Ni Ni F F F F Ni Ni F F F F Ni Ni F F F F Ni Ni F F F F Ni Ni F F F F Ni Ni F F F Pt Ge Ge Pt Ge Ge Pt Pt Ge Ge Pt Ge Ge Pt Ge Ge Pt Pt Ge Ge Pt Ge Ge Pt Ge Ge Pt Pt Ge Ge Pt Ge Ge Pt Ge Ge Pt Pt Ge Ge", "substrate_atoms": 72, "positions_from_the_learned_potential_A": [[6.12, 0.0, 7.12], [6.12, 3.27, 8.51], [1.53, 6.53, 8.26], [1.53, 2.04, 8.3], [1.53, 4.5, 8.3], [0.0, 6.53, 9.66], [6.12, 3.27, 10.41], [0.0, 6.53, 11.63], [1.53, 3.26, 11.71], [1.53, 5.24, 11.67], [1.53, 1.29, 11.66], [0.0, 3.27, 12.95], [0.0, 0.0, 13.64], [0.0, 3.27, 14.93], [1.53, 0.0, 14.93], [1.53, 1.98, 14.93], [1.53, 4.55, 14.93], [0.0, 0.0, 16.22], [0.0, 3.27, 16.9], [0.0, 0.0, 18.19], [1.53, 3.27, 18.19], [1.53, 5.24, 18.19], [1.53, 1.29, 18.19], [0.0, 3.27, 19.48], [0.0, 0.0, 20.17], [6.12, 3.26, 21.44], [1.53, 6.53, 21.43], [1.53, 1.97, 21.48], [1.53, 4.55, 21.45], [0.0, 6.52, 22.74], [0.0, 3.29, 23.4], [6.11, 0.04, 24.71], [1.54, 3.27, 24.7], [1.51, 5.28, 24.83], [1.56, 1.27, 24.71], [0.03, 3.17, 25.89], [3.06, 0.0, 7.12], [3.06, 3.27, 8.51], [4.59, 6.53, 8.26], [4.59, 2.04, 8.3], [4.59, 4.5, 8.3], [3.06, 6.53, 9.66], [3.06, 3.27, 10.41], [3.06, 6.53, 11.63], [4.59, 3.26, 11.71], [4.59, 5.24, 11.67], [4.59, 1.29, 11.66], [3.06, 3.27, 12.95], [3.06, 0.0, 13.64], [3.06, 3.27, 14.93], [4.59, 0.0, 14.93], [4.59, 1.98, 14.93], [4.59, 4.55, 14.93], [3.06, 0.0, 16.22], [3.06, 3.27, 16.9], [3.06, 0.0, 18.19], [4.59, 3.27, 18.19], [4.59, 5.24, 18.19], [4.59, 1.29, 18.19], [3.06, 3.27, 19.48], [3.06, 0.0, 20.17], [3.06, 3.27, 21.44], [4.59, 6.53, 21.43], [4.58, 1.97, 21.48], [4.59, 4.55, 21.45], [3.05, 6.49, 22.73], [3.06, 3.31, 23.42], [3.05, 6.51, 24.66], [4.59, 3.27, 24.72], [4.58, 5.28, 24.78], [4.54, 1.28, 24.7], [3.06, 3.25, 25.98], [2.16, 1.32, 43.28], [4.49, 1.33, 42.69], [1.26, 2.96, 41.82], [5.11, 2.96, 40.84], [2.8, 2.97, 39.87], [6.01, 1.33, 39.14], [2.12, 1.33, 38.07], [4.51, 2.96, 37.84], [0.61, 2.96, 36.76], [3.84, 1.31, 36.04], [1.51, 1.34, 35.08], [5.37, 1.35, 34.06], [2.31, 2.99, 33.38], [4.58, 3.02, 32.36], [0.8, 3.02, 31.32], [3.59, 1.35, 30.77], [1.48, 1.26, 29.59], [5.19, 2.86, 29.3], [2.89, 2.95, 28.32], [6.02, 1.1, 27.58], [2.16, 4.59, 43.28], [4.49, 4.6, 42.69], [1.26, 6.22, 41.82], [5.11, 6.23, 40.84], [2.8, 6.23, 39.87], [6.01, 4.59, 39.14], [2.12, 4.6, 38.07], [4.51, 6.22, 37.84], [0.61, 6.23, 36.76], [3.84, 4.58, 36.04], [1.51, 4.6, 35.08], [5.37, 4.62, 34.06], [2.31, 6.25, 33.38], [4.57, 6.21, 32.42], [0.79, 6.18, 31.43], [3.73, 4.61, 30.56], [1.5, 4.7, 29.47], [5.13, 6.4, 29.58], [2.96, 6.31, 28.01], [5.81, 4.71, 27.73]], "relaxed_positions_A": [[6.12, 0.0, 7.12], [6.12, 3.27, 8.51], [1.53, 6.53, 8.26], [1.53, 2.04, 8.3], [1.53, 4.5, 8.3], [0.0, 6.53, 9.66], [6.12, 3.27, 10.41], [0.0, 6.53, 11.63], [1.53, 3.26, 11.71], [1.53, 5.24, 11.67], [1.53, 1.29, 11.66], [0.0, 3.27, 12.95], [0.0, 0.0, 13.64], [0.0, 3.27, 14.93], [1.53, 0.0, 14.93], [1.53, 1.98, 14.93], [1.53, 4.55, 14.93], [0.0, 0.0, 16.22], [0.0, 3.27, 16.9], [0.0, 0.0, 18.19], [1.53, 3.27, 18.19], [1.53, 5.24, 18.19], [1.53, 1.29, 18.19], [0.0, 3.27, 19.48], [0.0, 0.0, 20.17], [6.12, 3.26, 21.45], [1.53, 6.52, 21.5], [1.54, 1.97, 21.5], [1.53, 4.55, 21.45], [0.0, 6.49, 22.81], [0.0, 3.3, 23.42], [6.1, 0.06, 24.87], [1.55, 3.26, 24.69], [1.49, 5.24, 24.9], [1.57, 1.27, 24.7], [0.05, 3.08, 25.9], [3.06, 0.0, 7.12], [3.06, 3.27, 8.51], [4.59, 6.53, 8.26], [4.59, 2.04, 8.3], [4.59, 4.5, 8.3], [3.06, 6.53, 9.66], [3.06, 3.27, 10.41], [3.06, 6.53, 11.63], [4.59, 3.26, 11.71], [4.59, 5.24, 11.67], [4.59, 1.29, 11.66], [3.06, 3.27, 12.95], [3.06, 0.0, 13.64], [3.06, 3.27, 14.93], [4.59, 0.0, 14.93], [4.59, 1.98, 14.93], [4.59, 4.55, 14.93], [3.06, 0.0, 16.22], [3.06, 3.27, 16.9], [3.06, 0.0, 18.19], [4.59, 3.27, 18.19], [4.59, 5.24, 18.19], [4.59, 1.29, 18.19], [3.06, 3.27, 19.48], [3.06, 0.0, 20.17], [3.06, 3.27, 21.46], [4.59, 6.52, 21.5], [4.58, 1.97, 21.49], [4.59, 4.55, 21.44], [3.05, 6.47, 22.81], [3.08, 3.35, 23.45], [3.05, 6.49, 24.88], [4.6, 3.26, 24.72], [4.59, 5.24, 24.81], [4.52, 1.29, 24.68], [3.04, 3.17, 26.1], [2.16, 1.36, 43.12], [4.49, 1.36, 42.53], [1.27, 2.99, 41.65], [5.12, 3.0, 40.67], [2.81, 3.0, 39.71], [6.01, 1.36, 38.98], [2.12, 1.37, 37.91], [4.51, 2.99, 37.68], [0.62, 2.99, 36.6], [3.85, 1.35, 35.88], [1.52, 1.37, 34.91], [5.38, 1.39, 33.9], [2.32, 3.02, 33.22], [4.57, 3.05, 32.22], [0.8, 3.04, 31.1], [3.58, 1.37, 30.63], [1.51, 1.29, 29.33], [5.19, 2.82, 29.12], [2.88, 3.04, 28.2], [6.01, 1.03, 27.38], [2.16, 4.62, 43.12], [4.49, 4.63, 42.53], [1.27, 6.26, 41.65], [5.12, 6.26, 40.67], [2.81, 6.27, 39.71], [6.01, 4.63, 38.98], [2.12, 4.63, 37.91], [4.51, 6.26, 37.68], [0.62, 6.26, 36.6], [3.85, 4.61, 35.88], [1.52, 4.64, 34.91], [5.38, 4.65, 33.9], [2.32, 6.29, 33.22], [4.58, 6.25, 32.26], [0.8, 6.25, 31.25], [3.77, 4.62, 30.4], [1.51, 4.78, 29.32], [5.15, 6.42, 29.41], [2.98, 6.32, 27.78], [5.71, 4.74, 27.6]], "largest_force_eV_per_A": 0.076}, "run_times": ["structure search with the learned potential PET-MAD and D3 (112 atoms): 294 s on 16 vCPUs (AMD EPYC).", "r²SCAN+rVV10 potentials and edges of a bulk crystal in our DFT code (6 atoms): 6 s on 16 vCPUs (AMD EPYC).", "HSE06 band edges of a bulk crystal in our DFT code (6 atoms): 16 s on 16 vCPUs (Intel Xeon).", "r²SCAN+rVV10 relaxation of a slab in our DFT code, 6 runs (40 to 112 atoms): 87 to 3,663 s each on 16 vCPUs (AMD EPYC, Intel Xeon).", "r²SCAN+rVV10 single point of a slab in our DFT code, 2 runs (112 atoms): 536 to 553 s each on 60 vCPUs (Intel Xeon).", "r²SCAN+rVV10 single point of a slab in our DFT code, 3 runs (40 to 72 atoms): 44 to 216 s each on 16 vCPUs (Intel Xeon)."]}